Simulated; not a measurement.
{"formula": "Ba3Cu2F12", "space_group": "Pnnm", "property": "Bader charges", "method": {"name": "r²SCAN, with Bader's analysis of the density", "program": "our DFT code", "known_error": "In our tests on over 100 crystals, our DFT code's and VASP's mean charges of an element differed by 0.01 e in the median, and by about 0.3 e at most, in perchlorates, where our DFT code's match a calculation with all the electrons."}, "notes": ["Sites are numbered by element in the order of the structure's list, and are given only where an element's atoms differ by 0.05 e or more.", "A Bader charge is not an oxidation state: in a salt it's usually smaller, and in an alloy it also counts how the atoms share the space.", "Our own script averages the atoms' charges, and gives any maximum of the density on a bond between two like atoms of a non-metal or metalloid to those atoms.", "The remaining notes are on the crystal's structure and ground state.", "r²SCAN can choose the wrong magnetic order, or give one to a crystal that really has none."], "caution": "The crystal's structure or ground state is in some doubt; see the notes after the results.", "values": {"mean_charges_e": {"Ba": 1.75, "Cu": 1.75, "F": -0.73}, "charges_of_unlike_sites_e": {"F1": -0.67, "F2": -0.85, "F3": -0.69, "F4": -0.85, "F5": -0.71, "F6": -0.7, "F7": -0.72, "F8": -0.73}, "mean_basin_volumes_Å3": {"Ba": 23.2, "Cu": 6.9, "F": 13.4}}, "structure": {"cell": {"a": 9.912, "b": 10.283, "c": 9.595}, "sites": [["Ba", "4e", 0, 0, 0.2458], ["Ba", "4g", 0.1573, 0.3562, 0], ["Ba", "4g", 0.2907, 0.7739, 0], ["Cu", "8h", 0.1478, 0.6015, 0.3129], ["F", "4f", 0, 0.5, 0.3695], ["F", "4g", 0.0385, 0.8594, 0], ["F", "4g", 0.283, 0.0894, 0], ["F", "4g", 0.3558, 0.5293, 0], ["F", "8h", 0.0595, 0.7563, 0.3556], ["F", "8h", 0.0904, 0.6073, 0.1297], ["F", "8h", 0.1925, 0.1903, 0.2284], ["F", "8h", 0.2355, 0.4424, 0.2751]], "relaxed_in": "r²SCAN", "starting_structure": "a guess, made by putting other elements into another crystal's structure, and relaxing or resizing it with learned potentials"}, "ground_state": {"method": "r²SCAN", "program": "our DFT code", "energy_above_hull_meV_per_atom": 0, "magnetic_order": "antiferromagnetic"}, "notes_on_the_results": {"notes": ["The remaining notes are on the crystal's structure and ground state.", "Without a U, the gap in r²SCAN of a compound with moments on an open d shell can be several times too narrow."]}, "run_times": {"this_property": ["Our DFT code, r²SCAN single point with Bader charges (68 atoms, 54 k-points, spin-polarised): 3.9 min on 16 vCPUs (AMD EPYC)."]}}